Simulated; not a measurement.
{"formula": "CuCo4GaSe8", "space_group": "F-43m", "property": "lattice thermal conductivity", "of": {"temperature_K": 600}, "method": {"name": "the phonons' Boltzmann equation with three-phonon, four-phonon and isotope scattering, and wave-like tunnelling between branches, on forces from r²SCAN", "program": "The DFT code, phono3py 4.13 and FourPhonon 1.3, with our own scripts for the force constants", "known_error": "In our test of r²SCAN near 300 K on 44 crystals that are bonded in three dimensions, it lay typically 13% above single crystals' measured values and 50% above polycrystals', and one in ten was off by a factor of 2."}, "notes": ["The crystal is taken as perfectly ordered, and any mixing of its elements on one kind of site, as in a solid solution, would usually lower the conductivity, and greatly if their masses differ widely.", "The conductivity is a mean over directions, for the perfect lattice as it is at 0 K, whether or not that survives to this temperature.", "The force constants were fitted to the forces in 56 randomly displaced supercells, with Born charges found by perturbation theory with r²SCAN.", "The strongest bonds set the cubic forces' share, which says little of a loosely held atom.", "The carriers' medians are weighted by the heat that each mode carries, and that of the free path needn't be the product of the other two. These medians follow whichever modes still carry the heat, so more scattering can raise them.", "Branches are counted from the lowest at each wavevector.", "The phonons' mesh has 729 wavevectors, and a listed mode's share of the heat is that of all its equivalent wavevectors together. The modes nearest Γ also stand for the longer waves that the mesh misses, so their shares, and those of the lowest frequencies, depend on the mesh.", "Tunnelling between branches is in the conductivity, and is left out of the shares of the heat and of the medians.", "An element's sites are numbered in the order in which the structure lists them.", "Wavevectors q are in the reciprocal axes of the conventional cell.", "The remaining notes are on the crystal's structure and ground state.", "r²SCAN puts Cu's and Ag's filled d levels too high, so such a compound's gap is typically 0.6 to 1.1 eV too narrow, and can close."], "values": {"conductivity_W_per_m_K": 5.5, "isotopically_pure_conductivity_W_per_m_K": 5.5, "conductivity_in_100_nm_grains_W_per_m_K": 3.5, "frequency_below_which_heat_is_carried_in_100_nm_grains_cm-1": {"50%": 62, "90%": 136}, "percent_of_heat_by_the_lowest_three_branches_in_100_nm_grains": 79, "lattice_thermal_diffusivity_mm2_per_s": 2.5, "isochoric_heat_capacity_MJ_per_m3_K": 2.22, "heat_carriers": {"median_free_path_nm": 52, "median_speed_km_per_s": 2.6, "median_lifetime_ps": 17, "percent_of_heat_capacity_that_carries_half_the_heat": 0.99}, "frequency_below_which_heat_is_carried_cm-1": {"50%": 52, "90%": 120}, "percent_of_heat_by_frequency_cm-1": {"0 to 20": 9, "20 to 40": 25, "40 to 60": 27, "60 to 80": 22, "80 to 100": 5, "100 to 120": 2, "120 to 140": 5, "140 to 160": 3, "over 160": 3}, "percent_of_heat_by_branch": {"1": 31, "2": 34, "3": 21, "4": 1, "5": 1, "6": 0, "7 to 42": 11}, "modes_that_carry_the_most_heat": [{"branch": 3, "at": "q = (1/9, 1/9, 1/9)", "equivalent_wavevectors": 8, "frequency_cm-1": 33, "speed_km_per_s": 5.1, "lifetime_ps": 37, "percent_of_heat": 5.9}, {"branch": 2, "at": "q = (1/9, 1/9, 1/9)", "equivalent_wavevectors": 8, "frequency_cm-1": 17, "speed_km_per_s": 2.6, "lifetime_ps": 100, "percent_of_heat": 4.3}, {"branch": 1, "at": "q = (1/9, 1/9, 1/9)", "equivalent_wavevectors": 8, "frequency_cm-1": 17, "speed_km_per_s": 2.6, "lifetime_ps": 100, "percent_of_heat": 4.3}, {"branch": 2, "at": "q = (2/9, 0, 0)", "equivalent_wavevectors": 6, "frequency_cm-1": 22, "speed_km_per_s": 2.9, "lifetime_ps": 96, "percent_of_heat": 3.6}, {"branch": 1, "at": "q = (2/9, 0, 0)", "equivalent_wavevectors": 6, "frequency_cm-1": 22, "speed_km_per_s": 2.9, "lifetime_ps": 96, "percent_of_heat": 3.6}, {"branch": 3, "at": "q = (1/3, 1/9, 1/9)", "equivalent_wavevectors": 24, "frequency_cm-1": 60, "speed_km_per_s": 4.6, "lifetime_ps": 13, "percent_of_heat": 3.6}, {"branch": 3, "at": "q = (2/9, 2/9, 0)", "equivalent_wavevectors": 12, "frequency_cm-1": 52, "speed_km_per_s": 4.7, "lifetime_ps": 17, "percent_of_heat": 2.8}, {"branch": 2, "at": "q = (1/3, 1/9, 1/9)", "equivalent_wavevectors": 24, "frequency_cm-1": 35, "speed_km_per_s": 2.7, "lifetime_ps": 28, "percent_of_heat": 2.7}], "heat_capacity_weighted_anharmonic_linewidth_percent_of_frequency": 1.5, "cubic_forces_at_classical_thermal_displacements_percent_of_harmonic": 21, "four_phonon_percent_of_heat_carrying_phonons_scattering": 7, "tunnelling_percent_of_conductivity": 5}, "structure": {"cell": {"a": 10.076}, "sites": [["Cu", "4a", 0, 0, 0], ["Co", "16e", 0.6278, 0.6278, 0.6278], ["Ga", "4c", 0.25, 0.25, 0.25], ["Se", "16e", 0.3888, 0.3888, 0.3888], ["Se", "16e", 0.8617, 0.8617, 0.8617]], "relaxed_in": "r²SCAN", "starting_structure": "a guess, made by putting other elements into another crystal's structure, and relaxing or resizing it with learned potentials"}, "ground_state": {"method": "r²SCAN", "program": "dft", "energy_above_hull_meV_per_atom": 8, "magnetic_order": "none"}, "notes_on_the_results": {"notes": ["The conductivity would be 8% higher without four-phonon scattering, and 1% lower in the relaxation-time approximation.", "Our own correction for the longest sound waves, which phono3py's mesh samples poorly, gives 12% of the conductivity.", "The grains' walls are taken to scatter every phonon. The conductivity in grains includes 0.25 W/(m K) of tunnelling, which was calculated again with the walls' scattering added to the modes' widths.", "Tunnelling isn't calculated again for the mean values without four-phonon scattering and with one isotope of each element, but is held at 0.25 W/(m K).", "By the fitted force constants, the lowest optical mode at Γ is 107 cm⁻¹, with 41% of its kinetic energy on Cu, 35% on Se (21% on Se1 and 14% on Se2) and 23% on Ga; and the lowest mode of the waves that double the cell, at L, is 60 cm⁻¹, moving the atoms mostly across the wavevector, with 66% of its kinetic energy on Se (34% on Se2 and 32% on Se1) and 23% on Co. A mode can be low because its atoms are heavy, so these shares needn't show which atom is held most loosely.", "A separate calculation of its harmonic spectrum, by frozen waves, found no imaginary mode at its own wavevectors."]}, "run_times": {"this_property": ["Drawing of randomly displaced supercells: 1 s on 4 vCPUs (AMD EPYC).", "r²SCAN single point, 60 runs: from 22 s (42 atoms, 24 k-points) to 1.7 min (70 atoms, 24 k-points) on 16 vCPUs (AMD EPYC), summing to 52 min.", "r²SCAN DFPT permittivity and Born charges with their ground state (14 atoms, 6×6×6 k-mesh, further k-points of its own for the field's response): 29 s on 16 vCPUs (AMD EPYC).", "phono3py and FourPhonon, phonon Boltzmann transport with three-phonon scattering and randomly sampled four-phonon processes, after a fit of force constants to given forces (14 atoms, 729 three-phonon q-points): 83 s on 16 vCPUs (AMD EPYC).", "Together these used 14 vCPU-hours."]}}